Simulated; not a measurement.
{"formula": "Ru2Sb2O7", "space_group": "Fd-3m", "property": "magnetic ground state among collinear orders", "method": {"name": "r²SCAN", "program": "dft", "known_error": "On insulators without a U in our tests, it told rightly whether a magnet has a net moment or is an antiferromagnet in 124 of 135, missed measured ordered moments by 0.4 μB on average, and gave an order to 9 of 22 that really have none. Its competing phases and elements may have used any of our builds. Put on one zero, their energies agreed within 0.13 meV per atom in nine of ten, but about one magnetic run in fifty ended in another state."}, "notes": ["The values leave out spin–orbit coupling."], "caution": "Some of these results are doubtful; see the notes after them.", "structure": {"origin_choice": 2, "cell": {"a": 10.075}, "sites": [["Ru", "16c", 0, 0, 0], ["Sb", "16d", 0.5, 0.5, 0.5], ["O", "8b", 0.375, 0.375, 0.375], ["O", "48f", 0.3368, 0.125, 0.125]], "relaxed_in": "r²SCAN", "starting_structure": "a guess, made by putting other elements into another crystal's structure, and relaxing or resizing it with learned potentials"}, "values": {"magnetic_order": "none", "kind_of_order_is_decided_in_this_method": true, "net_moment_μB_per_formula_unit": 0.0}, "ground_state": {"method": "r²SCAN", "program": "dft", "energy_above_hull_meV_per_atom": 147}, "notes_on_the_results": {"notes": ["No moments survive from a start with parallel spins.", "In r²SCAN, a gap as narrow as this crystal's is often half the real one, or less."]}}